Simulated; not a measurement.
{"formula": "AgTiPS5", "space_group": "P-1", "property": "effective masses", "method": {"name": "r²SCAN+rVV10 without spin–orbit coupling or phonons, as the bare bands' conductivity masses, averaged over each edge's carriers at 300 K", "program": "The DFT code and BoltzTraP2 26.3.1"}, "notes": ["The layers lie in the ac plane.", "A carrier's mass is the harmonic mean over directions.", "The distance to the next band is the least at one k-point, among the states within 0.1 eV of the edge.", "Values are capped at 50 mₑ. A heavier mass is only rough, and the interpolation's noise can make it far too light.", "Coordinates of k are in the reciprocal axes of the conventional cell.", "The remaining notes are on the crystal's structure and ground state.", "r²SCAN+rVV10 puts Cu's and Ag's filled d levels too high, so such a compound's gap is typically 0.6 to 1.1 eV too narrow, and can close."], "caution": "Some of these results are doubtful; see the notes after them.", "values": {"electron_mass_mₑ": 2.4, "electron_masses_by_direction_mₑ": {"at 2° from a": 0.98, "at 12° from the normal to the ac plane": 4.9, "normal to the ab plane": "over 50"}, "electron_mass_within_layers_mₑ": 1.9, "electron_density_of_states_mass_mₑ": 3.2, "effective_density_of_conduction_states_at_300_K_per_cm3": 1.4e+20, "conduction_bottom_at": "zone-boundary point k = (0, 0, 0.5)", "distance_to_the_next_conduction_band_eV": 0.01, "hole_mass_mₑ": 4.8, "hole_masses_by_direction_mₑ": {"at 8° from [1−10]": 2.7, "at 10° from [110]": 5.0, "normal to the ab plane": 23}, "hole_mass_within_layers_mₑ": 5.7, "hole_density_of_states_mass_mₑ": 4.8, "effective_density_of_valence_states_at_300_K_per_cm3": 2.7e+20, "valence_top_at": "zone-boundary point k = (0.5, 0, −0.5)", "distance_to_the_next_valence_band_eV": 0.06}, "structure": {"cell": {"a": 7.165, "b": 6.965, "c": 15.12, "alpha": 78.57, "beta": 89.7, "gamma": 77.27}, "sites": [["Ag", "2i", 0.0471, 0.2824, 0.3679], ["Ag", "2i", 0.4467, 0.7542, 0.8471], ["Ti", "2i", 0.2258, 0.4987, 0.5], ["Ti", "2i", 0.2731, 0.5024, -0.0002], ["P", "2i", 0.0648, 0.2019, 0.1395], ["P", "2i", 0.461, 0.6693, 0.6352], ["S", "2i", 0.0024, 0.4855, 0.8853], ["S", "2i", 0.0517, 0.2484, 0.5393], ["S", "2i", 0.0986, 0.0426, 0.2637], ["S", "2i", 0.1486, 0.859, 0.9355], ["S", "2i", 0.273, 0.5259, 0.3375], ["S", "2i", 0.2813, 0.4701, 0.6635], ["S", "2i", 0.3037, 0.1447, 0.0621], ["S", "2i", 0.4111, 0.9104, 0.6885], ["S", "2i", 0.4426, 0.7535, 0.4961], ["S", "2i", 0.4749, 0.6143, 0.0899]], "relaxed_in": "r²SCAN+rVV10", "starting_structure": "a guess, made by putting other elements into another crystal's structure, and relaxing or resizing it with learned potentials"}, "ground_state": {"method": "r²SCAN+rVV10", "program": "dft", "energy_above_hull_meV_per_atom": 9, "magnetic_order": "none"}, "notes_on_the_results": {"notes": ["Electrons, whose edge lies at the zone-boundary point k = (0, 0, 0.5): 0.98 mₑ at 2° from a, 4.86 at 12° from the normal to the ac plane and 470 normal to the ab plane, with a harmonic mean of 2.44. Within the layers the mass runs from 0.98 mₑ along a to 95 along c, with a harmonic mean of 1.93, or 1.92 with the heavier counted as 50. Their density-of-states mass, with all bands and valleys, is 3.17 mₑ. At the edge's own wavevector, the next band lies 0.09 eV higher. Among the states within 0.1 eV of the edge, that vertical distance falls to about 0.01 eV.", "HSE06 puts the conduction bottom at Γ, so the electrons' masses may differ from these.", "The gap of these bands, 0.92 eV, is well under HSE06's with spin–orbit coupling, 1.64, so their edges may be other states than the real ones, or have other shapes."], "on_the_method": {"known_error": "We have no test on bands as narrow as its holes', whose masses depend strongly on the functional, and whose real carriers often hop as small polarons."}}, "run_times": {"this_property": ["r²SCAN+rVV10 single point with band energies, 6 runs (32 atoms, 40 k-points): from 19 s (bands at 7 k-points) to 93 s (bands at 320 k-points) on 16 vCPUs (AMD EPYC), summing to 5.0 min.", "BoltzTraP2, band interpolation and Boltzmann transport (32 atoms, 11 bands, 317 irreducible k-points): 7 s on 4 vCPUs (AMD EPYC).", "Together these used 81 vCPU-minutes."]}}